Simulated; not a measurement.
{"series": "Guests on Mg's site in MgZn3Se4 (P-43m)", "what_changes": "the guest", "about": "These values are gathered from the members' own records, and the series may have further members that aren't given here. A pair of members is compared in the methods that have both. The methods disagree on it if two put it in opposite orders, each by more than any stated margin, and it's otherwise too close to tell if one is within that margin. Signs are counted likewise. A percentage is null where the mean size is within the margin. Agreement between methods doesn't show that they're right.", "quantities": [{"quantity": "the donor level, at which it stops being positive, in eV below the conduction-band bottom", "methods_and_checks": ["Each member is one guest atom in a supercell at one k-point, corrected for the cell's size, and usually by a larger cell in r²SCAN, which in narrow gaps has four. With VASP its structures were searched for in PBEsol and relaxed in r²SCAN, with rVV10 where that is named. The hybrids HSE06 and DD-RSH-CAM, in our DFT code, start mainly from those and from each other's, and r²SCAN's levels are set against HSE06's band edges, so the three aren't independent. Spin–orbit coupling is left out. Where an element has several sites, members may be on different ones. A value that isn't settled is left out, and the members' own records have further doubts. On 104 measured levels r²SCAN was 14% of the gap off on average, which passed our mark. It missed on 3d metals on a site and in Ge. On 105 measured levels HSE06 was 13% of the gap off on average, which passed our mark. It missed on 3d metals on a site, on interstitials and in Ge. On 98 measured levels DD-RSH-CAM was 16% of the gap off on average, which passed our mark. It missed on 3d metals on a site, on interstitials, in Ge, on single acceptors, on interstitial hydrogen and on 3d metals. The tests of the method as it's run here weren't blind: the calculation, and our rules for which values count, were refined after results on those cases had been seen, though nothing was fitted to them. In earlier blind tests against measurement, all three passed our mark on hydrogen and missed it on single donors, and r²SCAN passed it on 3d metals and missed it on single acceptors. A level in the gap is never negative, so the tally of signs says nothing here."], "members": [{"member": "Li", "note": "It is (+1/−1) in DD-RSH-CAM. None is counted, though there may be one, in r²SCAN. It isn't settled in HSE06.", "DD-RSH-CAM": 2.79}, {"member": "Be", "note": "It is (+2/0) in DD-RSH-CAM. None was found in r²SCAN and HSE06.", "DD-RSH-CAM": 3.3}, {"member": "B", "note": "It is (+1/−1) in DD-RSH-CAM. A hydrogen-like model gives it in r²SCAN and HSE06.", "r²SCAN": 0.03, "HSE06": 0.03, "DD-RSH-CAM": 0.11}, {"member": "C", "note": "It is (+1/−1) in HSE06 and DD-RSH-CAM.", "r²SCAN": 1.26, "HSE06": 1.04, "DD-RSH-CAM": 1.3}, {"member": "Na", "note": "None is counted, though there may be one, in r²SCAN.", "HSE06": 2.44, "DD-RSH-CAM": 2.83}, {"member": "Al", "note": "A hydrogen-like model gives it in each method.", "r²SCAN": 0.03, "HSE06": 0.03, "DD-RSH-CAM": 0.03}, {"member": "Si", "note": "It is (+2/0) in HSE06 and DD-RSH-CAM. It isn't settled in r²SCAN.", "HSE06": 0.66, "DD-RSH-CAM": 1.0}, {"member": "P", "r²SCAN": 0.9, "HSE06": 0.88, "DD-RSH-CAM": 1.26}, {"member": "K", "note": "It is (+1/−1) in HSE06 and DD-RSH-CAM. It isn't settled in r²SCAN.", "HSE06": 1.99, "DD-RSH-CAM": 2.42}, {"member": "Ca", "note": "None was found in each method."}, {"member": "Sc", "note": "A hydrogen-like model gives it in HSE06. It rests on a trapped carrier's orbital in r²SCAN.", "r²SCAN": 0.22, "HSE06": 0.03, "DD-RSH-CAM": 0.24}, {"member": "Ti", "r²SCAN": 0.96, "HSE06": 1.08, "DD-RSH-CAM": 1.62}, {"member": "V", "r²SCAN": 0.95, "HSE06": 1.16, "DD-RSH-CAM": 1.81}, {"member": "Cr", "r²SCAN": 1.68, "HSE06": 2.03, "DD-RSH-CAM": 2.85}, {"member": "Fe", "r²SCAN": 1.65, "HSE06": 2.13, "DD-RSH-CAM": 2.55}, {"member": "Co", "note": "None was found in HSE06 and DD-RSH-CAM. It has no larger supercell.", "r²SCAN": 2.59}, {"member": "Ni", "note": "None was found in HSE06 and DD-RSH-CAM.", "r²SCAN": 2.15}, {"member": "Cu", "note": "It isn't settled in DD-RSH-CAM.", "r²SCAN": 2.26, "HSE06": 2.59}, {"member": "Ga", "note": "It is (+1/−1) in DD-RSH-CAM. A hydrogen-like model gives it in HSE06. It isn't settled in r²SCAN.", "HSE06": 0.03, "DD-RSH-CAM": 0.1}, {"member": "Ge", "r²SCAN": 1.14, "HSE06": 1.12, "DD-RSH-CAM": 1.41}, {"member": "As", "r²SCAN": 0.74, "HSE06": 0.73, "DD-RSH-CAM": 1.12}, {"member": "Sr", "note": "It is (+2/0) in HSE06 and DD-RSH-CAM. It rests on a trapped carrier's orbital in r²SCAN.", "r²SCAN": 2.58, "HSE06": 2.62, "DD-RSH-CAM": 3.06}, {"member": "Y", "note": "A hydrogen-like model gives it in each method.", "r²SCAN": 0.03, "HSE06": 0.03, "DD-RSH-CAM": 0.03}, {"member": "Zr", "r²SCAN": 0.27, "HSE06": 0.22, "DD-RSH-CAM": 0.61}, {"member": "Nb", "r²SCAN": 0.17, "HSE06": 0.22, "DD-RSH-CAM": 0.61}, {"member": "Mo", "r²SCAN": 0.86, "HSE06": 1.0, "DD-RSH-CAM": 1.47}, {"member": "Ru", "r²SCAN": 1.44, "HSE06": 1.66, "DD-RSH-CAM": 2.56}, {"member": "Rh", "r²SCAN": 1.98, "HSE06": 2.19, "DD-RSH-CAM": 2.95}, {"member": "Pd", "r²SCAN": 1.88, "HSE06": 2.08, "DD-RSH-CAM": 2.66}, {"member": "Ag", "note": "None is counted, though there may be one, in r²SCAN.", "HSE06": 2.44, "DD-RSH-CAM": 2.9}, {"member": "Cd", "note": "None was found in each method."}, {"member": "In", "note": "It is (+1/−1) in DD-RSH-CAM. A hydrogen-like model gives it in HSE06. It isn't settled in r²SCAN.", "HSE06": 0.03, "DD-RSH-CAM": 0.04}, {"member": "Sn", "r²SCAN": 0.9, "HSE06": 0.89, "DD-RSH-CAM": 1.21}, {"member": "Sb", "r²SCAN": 0.57, "HSE06": 0.57, "DD-RSH-CAM": 0.97}, {"member": "La", "note": "A hydrogen-like model gives it in each method.", "r²SCAN": 0.03, "HSE06": 0.03, "DD-RSH-CAM": 0.03}, {"member": "Gd", "note": "A hydrogen-like model gives it in each method. Its 4f electrons are held in the core.", "r²SCAN": 0.03, "HSE06": 0.03, "DD-RSH-CAM": 0.03}, {"member": "Er", "note": "A hydrogen-like model gives it in each method. Its 4f electrons are held in the core.", "r²SCAN": 0.03, "HSE06": 0.03, "DD-RSH-CAM": 0.03}, {"member": "Hf", "note": "It isn't settled in r²SCAN and HSE06.", "DD-RSH-CAM": 0.17}, {"member": "Ta", "note": "It isn't settled in r²SCAN and HSE06.", "DD-RSH-CAM": 0.34}, {"member": "W", "r²SCAN": 0.49, "HSE06": 0.59, "DD-RSH-CAM": 1.02}, {"member": "Re", "r²SCAN": 0.78, "HSE06": 0.98, "DD-RSH-CAM": 1.76}, {"member": "Ir", "r²SCAN": 1.67, "HSE06": 1.78, "DD-RSH-CAM": 2.38}, {"member": "Pt", "r²SCAN": 1.69, "HSE06": 1.83, "DD-RSH-CAM": 2.32}, {"member": "Au", "note": "It isn't settled in r²SCAN.", "HSE06": 2.27, "DD-RSH-CAM": 2.74}, {"member": "Bi", "note": "It rests on a trapped carrier's orbital in r²SCAN.", "r²SCAN": 0.56, "HSE06": 0.34, "DD-RSH-CAM": 0.73}], "agreement": {"margin": 0.05, "all methods": {"on_each_member's_sign": {"agree": 28, "disagree": 0, "too_close_to_tell": 9}, "on_each_pair's_order": {"agree": 571, "disagree": 22, "too_close_to_tell": 66}}, "HSE06 against DD-RSH-CAM": {"on_each_member's_sign": {"agree": 27, "disagree": 0, "too_close_to_tell": 9}, "on_each_pair's_order": {"agree": 561, "disagree": 11, "too_close_to_tell": 58}, "mean_difference": -0.376, "mean_absolute_difference_as_percent_of_the_mean_size": 26.7, "mean_absolute_difference_in_changes_between_members_as_percent_of_their_mean_size": 22.5}, "r²SCAN against DD-RSH-CAM": {"on_each_member's_sign": {"agree": 23, "disagree": 0, "too_close_to_tell": 6}, "on_each_pair's_order": {"agree": 353, "disagree": 17, "too_close_to_tell": 36}, "mean_difference": -0.456, "mean_absolute_difference_as_percent_of_the_mean_size": 34.1, "mean_absolute_difference_in_changes_between_members_as_percent_of_their_mean_size": 36.8}}}, {"quantity": "the acceptor level, at which it turns negative, in eV above the valence-band top", "methods_and_checks": ["Each member is one guest atom in a supercell at one k-point, corrected for the cell's size, and usually by a larger cell in r²SCAN, which in narrow gaps has four. With VASP its structures were searched for in PBEsol and relaxed in r²SCAN, with rVV10 where that is named. The hybrids HSE06 and DD-RSH-CAM, in our DFT code, start mainly from those and from each other's, and r²SCAN's levels are set against HSE06's band edges, so the three aren't independent. Spin–orbit coupling is left out. Where an element has several sites, members may be on different ones. A value that isn't settled is left out, and the members' own records have further doubts. On 104 measured levels r²SCAN was 14% of the gap off on average, which passed our mark. It missed on 3d metals on a site and in Ge. On 105 measured levels HSE06 was 13% of the gap off on average, which passed our mark. It missed on 3d metals on a site, on interstitials and in Ge. On 98 measured levels DD-RSH-CAM was 16% of the gap off on average, which passed our mark. It missed on 3d metals on a site, on interstitials, in Ge, on single acceptors, on interstitial hydrogen and on 3d metals. The tests of the method as it's run here weren't blind: the calculation, and our rules for which values count, were refined after results on those cases had been seen, though nothing was fitted to them. In earlier blind tests against measurement, all three passed our mark on hydrogen and missed it on single donors, and r²SCAN passed it on 3d metals and missed it on single acceptors. A level in the gap is never negative, so the tally of signs says nothing here."], "members": [{"member": "Li", "note": "It is (+1/−1) in DD-RSH-CAM. It rests on a trapped carrier's orbital in r²SCAN. It isn't settled in HSE06.", "r²SCAN": 0.43, "DD-RSH-CAM": 0.58}, {"member": "Be", "note": "None was found in r²SCAN and HSE06. None is counted, though there may be one, in DD-RSH-CAM."}, {"member": "B", "note": "It is (+1/−1) in DD-RSH-CAM. None was found in r²SCAN and HSE06.", "DD-RSH-CAM": 3.27}, {"member": "C", "note": "It is (+1/−1) in HSE06 and DD-RSH-CAM.", "r²SCAN": 1.49, "HSE06": 1.6, "DD-RSH-CAM": 2.07}, {"member": "Na", "note": "It rests on a trapped carrier's orbital in r²SCAN.", "r²SCAN": 0.6, "HSE06": 0.26, "DD-RSH-CAM": 0.56}, {"member": "Al", "note": "None was found in each method."}, {"member": "Si", "note": "None was found in HSE06 and DD-RSH-CAM. It isn't settled in r²SCAN."}, {"member": "P", "r²SCAN": 2.13, "HSE06": 2.15, "DD-RSH-CAM": 2.61}, {"member": "K", "note": "It is (+1/−1) in HSE06 and DD-RSH-CAM. It rests on a trapped carrier's orbital in r²SCAN.", "r²SCAN": 0.92, "HSE06": 0.64, "DD-RSH-CAM": 0.96}, {"member": "Ca", "note": "None was found in each method."}, {"member": "Sc", "note": "None is counted, though there may be one, in each method."}, {"member": "Ti", "note": "None was found in HSE06 and DD-RSH-CAM. None is counted, though there may be one, in r²SCAN."}, {"member": "V", "note": "None was found in HSE06 and DD-RSH-CAM. None is counted, though there may be one, in r²SCAN."}, {"member": "Cr", "r²SCAN": 2.23, "HSE06": 2.34, "DD-RSH-CAM": 3.06}, {"member": "Fe", "note": "None was found in HSE06 and DD-RSH-CAM.", "r²SCAN": 2.59}, {"member": "Co", "note": "None was found in HSE06 and DD-RSH-CAM. It has no larger supercell.", "r²SCAN": 2.5}, {"member": "Ni", "note": "None was found in DD-RSH-CAM.", "r²SCAN": 2.04, "HSE06": 2.0}, {"member": "Cu", "note": "It isn't settled in DD-RSH-CAM.", "r²SCAN": 1.0, "HSE06": 0.87}, {"member": "Ga", "note": "It is (+1/−1) in DD-RSH-CAM. None is counted, though there may be one, in r²SCAN and HSE06.", "DD-RSH-CAM": 3.27}, {"member": "Ge", "note": "None was found in each method."}, {"member": "As", "r²SCAN": 2.26, "HSE06": 2.3, "DD-RSH-CAM": 2.75}, {"member": "Sr", "note": "None is counted, though there may be one, in each method."}, {"member": "Y", "note": "None was found in each method."}, {"member": "Zr", "note": "None was found in each method."}, {"member": "Nb", "note": "None was found in each method."}, {"member": "Mo", "r²SCAN": 2.58, "HSE06": 2.59, "DD-RSH-CAM": 2.95}, {"member": "Ru", "r²SCAN": 2.0, "HSE06": 1.98, "DD-RSH-CAM": 2.48}, {"member": "Rh", "r²SCAN": 2.16, "HSE06": 2.07, "DD-RSH-CAM": 2.48}, {"member": "Pd", "r²SCAN": 1.59, "HSE06": 1.43, "DD-RSH-CAM": 1.74}, {"member": "Ag", "note": "It rests on a trapped carrier's orbital in r²SCAN.", "r²SCAN": 0.93, "HSE06": 0.61, "DD-RSH-CAM": 0.84}, {"member": "Cd", "note": "None was found in each method."}, {"member": "In", "note": "It is (+1/−1) in DD-RSH-CAM. None is counted, though there may be one, in r²SCAN and HSE06.", "DD-RSH-CAM": 3.33}, {"member": "Sn", "note": "None is counted, though there may be one, in each method."}, {"member": "Sb", "r²SCAN": 2.51, "HSE06": 2.54, "DD-RSH-CAM": 3.0}, {"member": "La", "note": "None was found in each method."}, {"member": "Ce", "note": "None is counted, though there may be one, in each method."}, {"member": "Gd", "note": "None was found in each method. Its 4f electrons are held in the core."}, {"member": "Er", "note": "None was found in each method. Its 4f electrons are held in the core."}, {"member": "Hf", "note": "None was found in DD-RSH-CAM. None is counted, though there may be one, in r²SCAN and HSE06."}, {"member": "Ta", "note": "None was found in DD-RSH-CAM. None is counted, though there may be one, in r²SCAN and HSE06."}, {"member": "W", "note": "None was found in each method."}, {"member": "Re", "note": "None was found in each method."}, {"member": "Ir", "r²SCAN": 2.33, "HSE06": 2.33, "DD-RSH-CAM": 2.77}, {"member": "Pt", "r²SCAN": 1.87, "HSE06": 1.78, "DD-RSH-CAM": 2.15}, {"member": "Au", "note": "It rests on a trapped carrier's orbital in r²SCAN.", "r²SCAN": 1.2, "HSE06": 0.91, "DD-RSH-CAM": 1.17}, {"member": "Bi", "note": "None is counted, though there may be one, in r²SCAN and HSE06.", "DD-RSH-CAM": 3.13}], "agreement": {"margin": 0.05, "all methods": {"on_each_member's_sign": {"agree": 18, "disagree": 0}, "on_each_pair's_order": {"agree": 138, "disagree": 4, "too_close_to_tell": 9}}, "DD-RSH-CAM against r²SCAN": {"on_each_member's_sign": {"agree": 16, "disagree": 0}, "on_each_pair's_order": {"agree": 109, "disagree": 4, "too_close_to_tell": 7}, "mean_difference": 0.309, "mean_absolute_difference_as_percent_of_the_mean_size": 19.3, "mean_absolute_difference_in_changes_between_members_as_percent_of_their_mean_size": 37.3}, "HSE06 against r²SCAN": {"on_each_member's_sign": {"agree": 17, "disagree": 0}, "on_each_pair's_order": {"agree": 127, "disagree": 1, "too_close_to_tell": 8}, "mean_difference": -0.0847, "mean_absolute_difference_as_percent_of_the_mean_size": 7.0, "mean_absolute_difference_in_changes_between_members_as_percent_of_their_mean_size": 23.5}}}, {"quantity": "formation energy from the elements at 0 K, with the Fermi level in mid-gap, in eV", "methods_and_checks": ["The guest comes from its element at 0 K, and any atom that it replaces returns to its own, so no compound limits their chemical potentials. The Fermi level is in the middle of HSE06's gap, and each method has its own lowest charge there. The elements have r²SCAN's structures and magnetic orders in each method, but for weak moments and moves worth under 0.05 eV, and any change that r²SCAN found in a larger supercell is added in each. Unless it's noted otherwise, the r²SCAN and rev-vdW-DF2 values are VASP's, shifted by our DFT code's difference from it on single points in r²SCAN. The HSE06 value comes from the same code and supercells as its levels, with no dispersion forces. The rev-vdW-DF2 value comes from single points in VASP on r²SCAN's structures and spins, at each charge within 0.5 eV of the lowest in r²SCAN. HSE06's and rev-vdW-DF2's formation energies haven't been checked against measurements."], "members": [{"member": "Li", "r²SCAN": 0.83, "HSE06": 0.83, "rev-vdW-DF2": 0.71}, {"member": "Be", "r²SCAN": 1.16, "HSE06": 1.0, "rev-vdW-DF2": 0.87}, {"member": "B", "r²SCAN": 3.63, "HSE06": 3.39, "rev-vdW-DF2": 3.14}, {"member": "C", "note": "The charge in mid-gap is +1 in r²SCAN, +1 in HSE06, 0 in rev-vdW-DF2.", "r²SCAN": 7.77, "HSE06": 7.66, "rev-vdW-DF2": 7.15}, {"member": "Na", "r²SCAN": 1.55, "HSE06": 1.66, "rev-vdW-DF2": 1.62}, {"member": "Al", "r²SCAN": 0.62, "HSE06": 0.47, "rev-vdW-DF2": 0.48}, {"member": "Si", "HSE06": 2.87}, {"member": "P", "r²SCAN": 4.7, "HSE06": 4.71, "rev-vdW-DF2": 4.06}, {"member": "K", "r²SCAN": 2.51, "HSE06": 2.64, "rev-vdW-DF2": 2.51}, {"member": "Ca", "r²SCAN": -0.52, "HSE06": -0.45, "rev-vdW-DF2": -0.41}, {"member": "Sc", "note": "HSE06's value rests on elemental Sc, and a hybrid is poorly suited to a metal with partly filled d bands.", "r²SCAN": -0.71, "HSE06": -0.82, "rev-vdW-DF2": -0.56}, {"member": "Ti", "note": "HSE06's value rests on elemental Ti, and a hybrid is poorly suited to a metal with partly filled d bands.", "r²SCAN": 0.91, "HSE06": 0.54, "rev-vdW-DF2": 1.15}, {"member": "V", "note": "HSE06's value rests on elemental V, and a hybrid is poorly suited to a metal with partly filled d bands.", "r²SCAN": 1.54, "HSE06": 0.81, "rev-vdW-DF2": 2.04}, {"member": "Cr", "note": "HSE06's value rests on elemental Cr, and a hybrid is poorly suited to a magnetic metal.", "r²SCAN": 2.25, "HSE06": 1.67, "rev-vdW-DF2": 2.72}, {"member": "Fe", "note": "HSE06's value rests on elemental Fe, and a hybrid is poorly suited to a magnetic metal.", "r²SCAN": 2.36, "HSE06": 1.38, "rev-vdW-DF2": 2.67}, {"member": "Co", "note": "HSE06's value rests on elemental Co, and a hybrid is poorly suited to a magnetic metal. It has no larger supercell.", "r²SCAN": 2.26, "HSE06": 1.16, "rev-vdW-DF2": 2.73}, {"member": "Ni", "note": "HSE06's value rests on elemental Ni, and a hybrid is poorly suited to a magnetic metal.", "r²SCAN": 2.64, "HSE06": 1.8, "rev-vdW-DF2": 2.9}, {"member": "Cu", "r²SCAN": 2.78, "HSE06": 2.43, "rev-vdW-DF2": 2.51}, {"member": "Ga", "r²SCAN": 1.38, "HSE06": 1.19, "rev-vdW-DF2": 1.23}, {"member": "Ge", "r²SCAN": 3.41, "HSE06": 3.31, "rev-vdW-DF2": 2.91}, {"member": "As", "r²SCAN": 4.02, "HSE06": 4.0, "rev-vdW-DF2": 3.41}, {"member": "Sr", "r²SCAN": -0.12, "HSE06": -0.06, "rev-vdW-DF2": 0.01}, {"member": "Y", "note": "HSE06's value rests on elemental Y, and a hybrid is poorly suited to a metal with partly filled d bands.", "r²SCAN": -0.87, "HSE06": -0.93, "rev-vdW-DF2": -0.63}, {"member": "Zr", "note": "HSE06's value rests on elemental Zr, and a hybrid is poorly suited to a metal with partly filled d bands.", "r²SCAN": 0.89, "HSE06": 0.89, "rev-vdW-DF2": 1.02}, {"member": "Nb", "note": "HSE06's value rests on elemental Nb, and a hybrid is poorly suited to a metal with partly filled d bands.", "r²SCAN": 2.51, "HSE06": 2.33, "rev-vdW-DF2": 2.92}, {"member": "Mo", "note": "The charge in mid-gap is +1 in r²SCAN, +1 in HSE06, +2 in rev-vdW-DF2. HSE06's value rests on elemental Mo, and a hybrid is poorly suited to a metal with partly filled d bands.", "r²SCAN": 4.11, "HSE06": 3.91, "rev-vdW-DF2": 4.4}, {"member": "Ru", "note": "The charge in mid-gap is 0 in r²SCAN, 0 in HSE06, +1 in rev-vdW-DF2. HSE06's value rests on elemental Ru, and a hybrid is poorly suited to a metal with partly filled d bands.", "r²SCAN": 4.47, "HSE06": 3.8, "rev-vdW-DF2": 4.59}, {"member": "Rh", "note": "HSE06's value rests on elemental Rh, and a hybrid is poorly suited to a metal with partly filled d bands.", "r²SCAN": 3.58, "HSE06": 2.96, "rev-vdW-DF2": 3.82}, {"member": "Pd", "note": "HSE06's value rests on elemental Pd, and a hybrid is poorly suited to a metal with partly filled d bands.", "r²SCAN": 3.71, "HSE06": 3.33, "rev-vdW-DF2": 3.6}, {"member": "Ag", "r²SCAN": 3.03, "HSE06": 2.84, "rev-vdW-DF2": 2.9}, {"member": "Cd", "r²SCAN": 1.41, "HSE06": 1.34, "rev-vdW-DF2": 1.43}, {"member": "In", "r²SCAN": 1.41, "HSE06": 1.37, "rev-vdW-DF2": 1.47}, {"member": "Sn", "note": "The charge in mid-gap is +2 in r²SCAN, +2 in HSE06, +1 in rev-vdW-DF2.", "r²SCAN": 3.08, "HSE06": 2.95, "rev-vdW-DF2": 2.74}, {"member": "Sb", "r²SCAN": 3.83, "HSE06": 3.84, "rev-vdW-DF2": 3.41}, {"member": "La", "note": "HSE06's value rests on elemental La, and a hybrid is poorly suited to a metal with partly filled d bands.", "r²SCAN": -0.66, "HSE06": -0.7, "rev-vdW-DF2": -0.34}, {"member": "Ce", "r²SCAN": -0.49, "rev-vdW-DF2": 0.2}, {"member": "Gd", "note": "The 4f electrons of Gd are held in the core, in the metal too, which may move all these values alike by some tenths of an eV. Its 4f electrons are held in the core.", "r²SCAN": -0.78, "HSE06": -0.82, "rev-vdW-DF2": -0.47}, {"member": "Er", "note": "The 4f electrons of Er are held in the core, in the metal too, which may move all these values alike by some tenths of an eV. Its 4f electrons are held in the core.", "r²SCAN": -0.82, "HSE06": -0.86, "rev-vdW-DF2": -0.53}, {"member": "Hf", "note": "HSE06's value rests on elemental Hf, and a hybrid is poorly suited to a metal with partly filled d bands.", "r²SCAN": 0.97, "HSE06": 0.95, "rev-vdW-DF2": 1.1}, {"member": "Ta", "r²SCAN": 3.24, "rev-vdW-DF2": 3.56}, {"member": "W", "note": "HSE06's value rests on elemental W, and a hybrid is poorly suited to a metal with partly filled d bands.", "r²SCAN": 5.03, "HSE06": 5.04, "rev-vdW-DF2": 5.09}, {"member": "Re", "note": "HSE06's value rests on elemental Re, and a hybrid is poorly suited to a metal with partly filled d bands.", "r²SCAN": 5.38, "HSE06": 5.14, "rev-vdW-DF2": 5.36}, {"member": "Ir", "note": "HSE06's value rests on elemental Ir, and a hybrid is poorly suited to a metal with partly filled d bands.", "r²SCAN": 4.7, "HSE06": 4.28, "rev-vdW-DF2": 4.84}, {"member": "Pt", "note": "HSE06's value rests on elemental Pt, and a hybrid is poorly suited to a metal with partly filled d bands.", "r²SCAN": 4.14, "HSE06": 3.8, "rev-vdW-DF2": 4.05}, {"member": "Au", "r²SCAN": 3.64, "HSE06": 3.42, "rev-vdW-DF2": 3.44}, {"member": "Bi", "r²SCAN": 3.29, "HSE06": 3.32, "rev-vdW-DF2": 3.01}], "agreement": {"margin": 0.1, "all methods": {"on_each_member's_sign": {"agree": 43, "disagree": 1, "too_close_to_tell": 1}, "on_each_pair's_order": {"agree": 880, "disagree": 52, "too_close_to_tell": 58}}, "rev-vdW-DF2 against r²SCAN": {"on_each_member's_sign": {"agree": 43, "disagree": 1, "too_close_to_tell": 1}, "on_each_pair's_order": {"agree": 913, "disagree": 26, "too_close_to_tell": 51}, "mean_difference": 0.0236, "mean_absolute_difference_as_percent_of_the_mean_size": 10.5, "mean_absolute_difference_in_changes_between_members_as_percent_of_their_mean_size": 16.4}, "HSE06 against r²SCAN": {"on_each_member's_sign": {"agree": 42, "disagree": 0, "too_close_to_tell": 1}, "on_each_pair's_order": {"agree": 837, "disagree": 18, "too_close_to_tell": 48}, "mean_difference": -0.221, "mean_absolute_difference_as_percent_of_the_mean_size": 9.4, "mean_absolute_difference_in_changes_between_members_as_percent_of_their_mean_size": 13.8}}}, {"quantity": "its charge with the Fermi level in mid-gap", "methods_and_checks": ["Each member is one guest atom in a supercell at one k-point, corrected for the cell's size, and usually by a larger cell in r²SCAN, which in narrow gaps has four. With VASP its structures were searched for in PBEsol and relaxed in r²SCAN, with rVV10 where that is named. The hybrids HSE06 and DD-RSH-CAM, in our DFT code, start mainly from those and from each other's, and r²SCAN's levels are set against HSE06's band edges, so the three aren't independent. Spin–orbit coupling is left out. Where an element has several sites, members may be on different ones. A value that isn't settled is left out, and the members' own records have further doubts. On 104 measured levels r²SCAN was 14% of the gap off on average, which passed our mark. It missed on 3d metals on a site and in Ge. On 105 measured levels HSE06 was 13% of the gap off on average, which passed our mark. It missed on 3d metals on a site, on interstitials and in Ge. On 98 measured levels DD-RSH-CAM was 16% of the gap off on average, which passed our mark. It missed on 3d metals on a site, on interstitials, in Ge, on single acceptors, on interstitial hydrogen and on 3d metals. The tests of the method as it's run here weren't blind: the calculation, and our rules for which values count, were refined after results on those cases had been seen, though nothing was fitted to them. In earlier blind tests against measurement, all three passed our mark on hydrogen and missed it on single donors, and r²SCAN passed it on 3d metals and missed it on single acceptors. In the tallies, a charge of 0 or two equal charges count as too close to tell."], "members": [{"member": "Li", "r²SCAN": -1.0, "HSE06": -1.0, "DD-RSH-CAM": -1.0}, {"member": "Be", "r²SCAN": 0.0, "HSE06": 0.0, "DD-RSH-CAM": 0.0}, {"member": "B", "r²SCAN": 1.0, "HSE06": 1.0, "DD-RSH-CAM": 1.0}, {"member": "C", "r²SCAN": 1.0, "HSE06": 1.0, "DD-RSH-CAM": 1.0}, {"member": "Na", "r²SCAN": -1.0, "HSE06": -1.0, "DD-RSH-CAM": -1.0}, {"member": "Al", "r²SCAN": 1.0, "HSE06": 1.0, "DD-RSH-CAM": 1.0}, {"member": "Si", "HSE06": 2.0, "DD-RSH-CAM": 2.0}, {"member": "P", "r²SCAN": 1.0, "HSE06": 1.0}, {"member": "K", "r²SCAN": -1.0, "HSE06": -1.0, "DD-RSH-CAM": -1.0}, {"member": "Ca", "r²SCAN": 0.0, "HSE06": 0.0, "DD-RSH-CAM": 0.0}, {"member": "Sc", "r²SCAN": 1.0, "HSE06": 1.0, "DD-RSH-CAM": 1.0}, {"member": "Ti", "r²SCAN": 1.0, "HSE06": 1.0, "DD-RSH-CAM": 1.0}, {"member": "V", "r²SCAN": 1.0, "HSE06": 1.0, "DD-RSH-CAM": 0.0}, {"member": "Cr", "r²SCAN": 0.0, "HSE06": 0.0, "DD-RSH-CAM": 0.0}, {"member": "Fe", "r²SCAN": 0.0, "HSE06": 0.0, "DD-RSH-CAM": 0.0}, {"member": "Co", "note": "It has no larger supercell.", "r²SCAN": 0.0, "HSE06": 0.0, "DD-RSH-CAM": 0.0}, {"member": "Ni", "r²SCAN": 0.0, "HSE06": 0.0, "DD-RSH-CAM": 0.0}, {"member": "Cu", "r²SCAN": -1.0, "HSE06": -1.0}, {"member": "Ga", "r²SCAN": 1.0, "HSE06": 1.0, "DD-RSH-CAM": 1.0}, {"member": "Ge", "r²SCAN": 1.0, "HSE06": 1.0, "DD-RSH-CAM": 2.0}, {"member": "As", "r²SCAN": 1.0, "HSE06": 1.0, "DD-RSH-CAM": 1.0}, {"member": "Sr", "r²SCAN": 0.0, "HSE06": 0.0, "DD-RSH-CAM": 0.0}, {"member": "Y", "r²SCAN": 1.0, "HSE06": 1.0, "DD-RSH-CAM": 1.0}, {"member": "Zr", "r²SCAN": 2.0, "HSE06": 2.0, "DD-RSH-CAM": 2.0}, {"member": "Nb", "r²SCAN": 1.0, "HSE06": 1.0, "DD-RSH-CAM": 1.0}, {"member": "Mo", "r²SCAN": 1.0, "HSE06": 1.0, "DD-RSH-CAM": 1.0}, {"member": "Ru", "r²SCAN": 0.0, "HSE06": 0.0, "DD-RSH-CAM": 0.0}, {"member": "Rh", "r²SCAN": 0.0, "HSE06": 0.0, "DD-RSH-CAM": 0.0}, {"member": "Pd", "r²SCAN": 0.0, "HSE06": 0.0, "DD-RSH-CAM": 0.0}, {"member": "Ag", "r²SCAN": -1.0, "HSE06": -1.0, "DD-RSH-CAM": -1.0}, {"member": "Cd", "r²SCAN": 0.0, "HSE06": 0.0, "DD-RSH-CAM": 0.0}, {"member": "In", "r²SCAN": 1.0, "HSE06": 1.0, "DD-RSH-CAM": 1.0}, {"member": "Sn", "r²SCAN": 2.0, "HSE06": 2.0, "DD-RSH-CAM": 2.0}, {"member": "Sb", "r²SCAN": 1.0, "HSE06": 1.0, "DD-RSH-CAM": 1.0}, {"member": "La", "r²SCAN": 1.0, "HSE06": 1.0, "DD-RSH-CAM": 1.0}, {"member": "Ce", "r²SCAN": 1.0}, {"member": "Gd", "note": "Its 4f electrons are held in the core.", "r²SCAN": 1.0, "HSE06": 1.0, "DD-RSH-CAM": 1.0}, {"member": "Er", "note": "Its 4f electrons are held in the core.", "r²SCAN": 1.0, "HSE06": 1.0, "DD-RSH-CAM": 1.0}, {"member": "Hf", "r²SCAN": 2.0, "HSE06": 2.0, "DD-RSH-CAM": 2.0}, {"member": "Ta", "r²SCAN": 1.0, "DD-RSH-CAM": 1.0}, {"member": "W", "r²SCAN": 2.0, "HSE06": 2.0, "DD-RSH-CAM": 1.0}, {"member": "Re", "r²SCAN": 1.0, "HSE06": 1.0, "DD-RSH-CAM": 0.0}, {"member": "Ir", "r²SCAN": 0.0, "HSE06": 0.0, "DD-RSH-CAM": 0.0}, {"member": "Pt", "r²SCAN": 0.0, "HSE06": 0.0, "DD-RSH-CAM": 0.0}, {"member": "Au", "r²SCAN": -1.0, "HSE06": -1.0, "DD-RSH-CAM": -1.0}, {"member": "Bi", "r²SCAN": 1.0, "HSE06": 1.0, "DD-RSH-CAM": 1.0}], "agreement": {"all methods": {"on_each_member's_sign": {"agree": 30, "disagree": 0, "too_close_to_tell": 15}, "on_each_pair's_order": {"agree": 625, "disagree": 1, "too_close_to_tell": 359}}, "HSE06 against r²SCAN": {"on_each_member's_sign": {"agree": 30, "disagree": 0, "too_close_to_tell": 13}, "on_each_pair's_order": {"agree": 614, "disagree": 0, "too_close_to_tell": 289}, "mean_difference": 0.0, "mean_absolute_difference_as_percent_of_the_mean_size": 0.0, "mean_absolute_difference_in_changes_between_members_as_percent_of_their_mean_size": 0.0}, "DD-RSH-CAM against r²SCAN": {"on_each_member's_sign": {"agree": 27, "disagree": 0, "too_close_to_tell": 15}, "on_each_pair's_order": {"agree": 530, "disagree": 1, "too_close_to_tell": 330}, "mean_difference": -0.0476, "mean_absolute_difference_as_percent_of_the_mean_size": 12.1, "mean_absolute_difference_in_changes_between_members_as_percent_of_their_mean_size": 20.5}}}, {"quantity": "the distance from the guest to its nearest atom at that charge, in Å", "methods_and_checks": ["It is VASP's, in the first supercell, after a search in PBEsol, and wasn't checked against measurement. Each functional relaxes from the last one's structure, and stops once it's predicted to gain under 8 meV more (16 in r²SCAN, after its first step), so distances may be a few hundredths of an Å off its own minimum, or still the last one's."], "members": [{"member": "Li", "r²SCAN": 2.47}, {"member": "Be", "r²SCAN": 2.28}, {"member": "B", "r²SCAN": 2.13}, {"member": "C", "r²SCAN": 1.97}, {"member": "Na", "r²SCAN": 2.66}, {"member": "Al", "r²SCAN": 2.42}, {"member": "P", "r²SCAN": 2.53}, {"member": "K", "r²SCAN": 2.9}, {"member": "Ca", "r²SCAN": 2.77}, {"member": "Sc", "r²SCAN": 2.59}, {"member": "Ti", "r²SCAN": 2.52}, {"member": "V", "r²SCAN": 2.47}, {"member": "Cr", "r²SCAN": 2.52}, {"member": "Fe", "r²SCAN": 2.48}, {"member": "Co", "note": "It has no larger supercell.", "r²SCAN": 2.44}, {"member": "Ni", "r²SCAN": 2.41}, {"member": "Cu", "r²SCAN": 2.42}, {"member": "Ga", "r²SCAN": 2.44}, {"member": "Ge", "r²SCAN": 2.55}, {"member": "As", "r²SCAN": 2.59}, {"member": "Sr", "r²SCAN": 2.88}, {"member": "Y", "r²SCAN": 2.7}, {"member": "Zr", "r²SCAN": 2.55}, {"member": "Nb", "r²SCAN": 2.55}, {"member": "Mo", "r²SCAN": 2.51}, {"member": "Ru", "r²SCAN": 2.53}, {"member": "Rh", "r²SCAN": 2.52}, {"member": "Pd", "r²SCAN": 2.51}, {"member": "Ag", "r²SCAN": 2.61}, {"member": "Cd", "r²SCAN": 2.63}, {"member": "In", "r²SCAN": 2.59}, {"member": "Sn", "r²SCAN": 2.57}, {"member": "Sb", "r²SCAN": 2.76}, {"member": "La", "r²SCAN": 2.83}, {"member": "Ce", "r²SCAN": 2.8}, {"member": "Gd", "note": "Its 4f electrons are held in the core.", "r²SCAN": 2.72}, {"member": "Er", "note": "Its 4f electrons are held in the core.", "r²SCAN": 2.69}, {"member": "Hf", "r²SCAN": 2.54}, {"member": "Ta", "r²SCAN": 2.53}, {"member": "W", "r²SCAN": 2.44}, {"member": "Re", "r²SCAN": 2.42}, {"member": "Ir", "r²SCAN": 2.49}, {"member": "Pt", "r²SCAN": 2.49}, {"member": "Au", "r²SCAN": 2.58}, {"member": "Bi", "r²SCAN": 2.78}]}]}